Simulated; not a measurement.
{"property": "nucleation of a metal on a surface: a small cluster, flat against heaped", "metal": "Cu", "atoms": 3, "substrate": "bare TiN(111), ending in Ti", "series": ["Cu clusters on bare TiN(111), ending in Ti, by the number of atoms", "Clusters of 3 atoms on bare TiN(111), ending in Ti, by the metal", "Clusters of 3 Cu atoms, by the substrate"], "slab": "The slab was cut from the bulk crystal, with 7 atomic layers, of which 4 are Ti. The lowest 3 are held at the bulk's places. A held layer of O covers its back. Its cell has 96 atoms. This slab's lowest state is magnetic in r²SCAN+rVV10, and more weakly so in RPBE, which wasn't checked against a measurement.", "method": "Plane-wave PAW DFT, with a dipole correction, a 3×3 k-mesh and 0.15 eV of Gaussian smearing, from which the energies are extrapolated to none. PBEsol (cutoff 510 eV) chose the structures. r²SCAN+rVV10 (570 eV) and RPBE (510 eV) relaxed those again wherever they give a value, with no wider search. All are on r²SCAN+rVV10's lattice. In the DFT code each final energy had a search for lower electronic states with collinear spins, which doesn't try every magnetic order. There is no spin–orbit, zero-point or thermal term, and no vibrations were calculated. The free atom is in each method's lowest state, which needn't be the real atom's.", "search": "The learned potentials PET-MAD-S v1.6.0 and PET-OMat-S v1.0.0 (with D3) and a third one relaxed 370 random, grown and altered starts, and any that split or came within 4.3 Å of its periodic image was dropped. PBEsol at 450 eV on a 2×2 k-mesh shifted off Γ began to relax 13 of their low structures, and went on with 8, of which 2 had the full settings. A potential also chose some of the relaxations' steps, but every structure here ends on DFT's own forces (at most 0.06 eV/Å, or 0.08 in the other relaxed methods).", "definitions": "A cluster is heaped if an atom sits on top of others, or stands over 1.2 Å above one and clearly further from the slab, so an upright one counts. Any other is called flat, and can be tilted, puckered or even three-dimensional. Either may be a saddle. One under which a bond of the slab has parted counts apart, as reacted. Reactions, alloying and defects weren't searched for. But for their difference, the energies are of the lower of flat and heaped, and a positive binding is a gain.", "known_errors": "This method missed our own marks against measurements. In r²SCAN+rVV10, dimers' binding on metals had a median error of 47% (0.09 eV; always guessing the measured median gives 34%), too strong in 6 of 14, with the right sign in 10 of 11 changes over 0.1 eV. Lone atoms' binding, nearly all on metals, had a median error of 26% (0.53 eV; always guessing the measured median gives 15%), too strong in 21 of 26, with the right sign in 48 of 62 changes over 0.1 eV. Whether the flat cluster of six is the lower gave the observed wetting in 50 of 59 pairs, and wrongly said 'wets' in 9 and 'does not wet' in 0, while guessing that metals alone are wetted gets 50. No nitride, silica or passivated face was among these. A search of twice the effort from another seed, on 25 random pairs of this sort, ended over 0.1 eV lower for 8 of 129 structures and as much higher for 1 (by at most 1.2 eV, or 11% of that one's binding against free atoms). It found 6 forms that the first hadn't, and missed 3. With a denser mesh (and a metal one layer thicker) or a wider sheet, the binding per atom of 12 clusters of four against free atoms moved by at most 0.09 eV (2%). Heaped less flat moved by at most 0.11 eV (10% of its mean size), but for one case whose new search missed the lowest heap, by 2.0 eV.", "doubts": ["Some of these results are doubtful; see the notes after them."], "energies_eV": {"binding per atom, against lone adatoms": {"PBEsol": 0.2, "r²SCAN+rVV10": 0.24, "RPBE": 0.13}, "binding of the last atom, against a lone adatom": {"PBEsol": 0.38, "r²SCAN+rVV10": 0.45, "RPBE": 0.23}, "energy per atom over the bulk metal": {"PBEsol": 0.03, "r²SCAN+rVV10": 0.08, "RPBE": -0.18}, "binding per atom, against free atoms": {"PBEsol": 4.05, "r²SCAN+rVV10": 4.06, "RPBE": 3.22}}, "agreement_on_the_sign": {"binding per atom, against lone adatoms": "all 3 methods agree"}, "forms_not_found": {"heaped": "Of the heaped structures that PBEsol followed, 4 became flat."}, "structures_in_PBEsol": {"surface_cell_ang": [[10.35, 0.0], [-5.17, 8.96]], "flat": {"shape": "planar", "raised_atoms": 0, "distances_between_neighbours_ang": [2.57, 2.57, 2.57], "each_atom's_nearest_in_the_slab_ang": ["Ti 2.52, Ti 2.52, Ti 2.72", "Ti 2.52, Ti 2.52, Ti 2.72", "Ti 2.52, Ti 2.52, Ti 2.72"], "heights_over_the_clean_slab's_highest_atom_but_H_ang": [1.91, 1.91, 1.91], "largest_move_of_a_slab_atom_but_H_ang": 0.03, "bader_charge_e": -1.73, "atoms'_Hirshfeld_moments_muB": [0.0, 0.0, 0.0], "moment_of_the_cell_muB": 4.2, "work_function_eV": 4.26, "binding_within_the_cluster_lifted_off_and_frozen_eV": 3.64, "binding_of_that_frozen_cluster_to_the_slab_eV": 8.5, "distance_to_its_periodic_image_ang": 8.2, "atoms_from_its_middle_ang": ["Cu 0.74 1.29 0.00", "Cu -1.48 0.00 0.00", "Cu 0.74 -1.29 0.00"], "nearest_slab_atoms_ang": ["Ti -0.86 1.49 -1.93", "Ti 1.72 0.00 -1.93", "Ti -0.86 -1.49 -1.93", "Ti 1.72 2.97 -1.90", "Ti -3.43 0.00 -1.90", "Ti 1.72 -2.97 -1.90", "N 0.00 0.00 -3.02"]}}, "lone_adatom": {"binding_against_the_free_atom_eV": {"PBEsol": 3.85, "r²SCAN+rVV10": 3.82, "RPBE": 3.1}, "in_PBEsol": {"each_atom's_nearest_in_the_slab_ang": ["Ti 2.54, Ti 2.54, Ti 2.55"], "heights_over_the_clean_slab's_highest_atom_but_H_ang": [1.86], "largest_move_of_a_slab_atom_but_H_ang": 0.01, "bader_charge_e": -0.66, "atoms'_Hirshfeld_moments_muB": [0.1], "moment_of_the_cell_muB": 5.9, "work_function_eV": 4.43}}, "free_atom's_unpaired_electrons": {"PBEsol": 1.0, "r²SCAN+rVV10": 1.0, "RPBE": 1.0}, "bulk_metal_cohesive_energy_eV": {"PBEsol": 4.08, "r²SCAN+rVV10": 4.14, "RPBE": 3.04}, "clean_slab_in_PBEsol": {"work_function_eV": 4.6}, "other_runs": "Those of the lone adatom, the clean slab and the other references are in this pair's record of two atoms, and each smaller cluster's in its own.", "notes_on_the_results": {"doubts": ["The program questioned the state or energy of the lone adatom in PBEsol (unconfirmed_state), the flat cluster of 2 in PBEsol (unconfirmed_state), the flat cluster of 2 in r²SCAN+rVV10 (unconfirmed_state), the flat cluster of 2 in RPBE (unconfirmed_state) and the flat cluster in r²SCAN+rVV10 (unconfirmed_state).", "The clean slab is magnetic in PBEsol, r²SCAN+rVV10 and RPBE, which may be an artefact, and the energies there include whatever of that magnetism the metal quenches."]}, "run_times": ["relaxations with a learned potential, and not DFT, 3 runs (99 atoms): 1 to 14 s each on one shared H100.", "search for a cluster's structures on the learned potential PET-MAD-S v1.6.0 (99 atoms): 362 s on 8 vCPUs (AMD EPYC).", "search for a cluster's structures on the learned potential PET-OMat-S v1.0.0 (99 atoms): 404 s on 8 vCPUs (Intel Xeon).", "PBEsol points of a first look at a cluster, in the DFT code, 3 runs (99 atoms): 72 to 85 s each on 16 vCPUs (AMD EPYC).", "PBEsol points of a first look at a cluster (first steps chosen on PET-MAD-S v1.6.0, corrected to them), in the DFT code, 3 runs (99 atoms): 97 to 103 s each on 16 vCPUs (AMD EPYC).", "PBEsol points of a first look at a cluster (first steps chosen on PET-OMat-S v1.0.0, corrected to them), in the DFT code, 7 runs (99 atoms): 79 to 118 s each on 16 vCPUs (AMD EPYC).", "PBEsol points that relax a cluster, in the DFT code, 2 runs (99 atoms): 63 to 76 s each on 16 vCPUs (AMD EPYC).", "PBEsol points that relax a cluster (first steps chosen on PET-OMat-S v1.0.0, corrected to them), in the DFT code, 3 runs (99 atoms): 404 to 545 s each on 16 vCPUs (AMD EPYC).", "PBEsol points that relax a cluster, with the search for lower states (first steps chosen on PET-MAD-S v1.6.0, corrected to them), in the DFT code (99 atoms): 577 s on 32 vCPUs (AMD EPYC).", "PBEsol points that relax a cluster, with the search for lower states (first steps chosen on PET-OMat-S v1.0.0, corrected to them), in the DFT code (99 atoms): 794 s on 32 vCPUs (AMD EPYC).", "PBEsol points that relax a cluster, with the search for lower states, in the DFT code (99 atoms): 731 s on 32 vCPUs (AMD EPYC).", "r²SCAN+rVV10 points that relax a cluster, with the search for lower states (first steps chosen on PET-MAD-S v1.6.0, corrected to them), in the DFT code (99 atoms): 759 s on 32 vCPUs (AMD EPYC).", "RPBE points that relax a cluster, with the search for lower states (first steps chosen on PET-MAD-S v1.6.0, corrected to them), in the DFT code (99 atoms): 444 s on 32 vCPUs (AMD EPYC).", "PBEsol single points of a cluster lifted off its slab, with the search for lower states, in the DFT code (3 atoms): 17 s on 8 vCPUs (AMD EPYC)."]}